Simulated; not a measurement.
{"material": "P4₂/nmc HfO₂(001) on I4/mcm Ba₃SiO₅(001)", "family": "junctions of semiconductors and insulators", "design": {"substrate": "Ba3SiO5", "film": "HfO2 P4_2/nmc", "fit": 1}, "method": "One abrupt interface between two stoichiometric slabs in vacuum, at 0 K, with the film strained to the substrate. Indices are on the axes of each space group's standard setting. Each crystal was relaxed beforehand in r²SCAN+rVV10 in VASP. The learned potential PET-MAD ranked its faces and endings, and with D3 chose the arrangement, and but for magnetic metals and some other magnets set the film's thinning and inner displacements and each slab's far face, which DFT holds as they are. r²SCAN+rVV10 in our DFT code (PAW, 480 eV, dipole correction) relaxed up to 6 Å on each side of the interface, and the same atoms of each slab alone, for up to three pairs of endings. The values are those of the pair with the highest work of separation less the cost of its two cuts, which is the potential's less what the bare slabs gain in DFT. Band edges are those of the unstrained bulk crystals in HSE06, plus any spin–orbit shift from r²SCAN in VASP, lined up by the atoms' potentials in each slab's middle, and followed to the interface along any field there.", "check_against_measurements": {"summary": "The valence offsets were compared with published measurements on 103 pairs, whatever face was measured, and the conduction offsets on 40, many of them derived from measured gaps. They were 0.91 and 0.93 eV off (root mean square). Half of the valence offsets were within 0.38 eV, but 19 missed by over 1 eV, and the worst by 3.9 eV. Sorted afterwards, those with a face that is said to be made neutral by a partly filled plane, or with a warning of a field, did no better than predicting no change, and those with a gap of over 6 eV were about 1.2 eV off. The work and the dipole are unchecked. About a fifth of the library was added after this comparison: most of its magnets, ordered alloys and semimetals, every crystal of over 24 atoms, and those with Pr, Nd or a noble gas.", "properties": {"valence offset": {"bar": "missed, with a mean error in a change of 0.92 eV, against a bar of 0.35 and 1.76 for predicting no change", "least_change_taken_as_resolved": "0.95 eV"}, "conduction offset": {"bar": "missed, with a mean error in a change of 0.70 eV, against a bar of 0.35 and 1.42 for predicting no change", "least_change_taken_as_resolved": "0.95 eV"}}}, "known_limit": "Our DFT code often warns that a k-mesh, which is shifted off Γ, lacks the crystal's symmetry. For 107 bulk crystals with that warning, the HSE06 gaps were within 0.1 eV of VASP's. Its effect on the slabs is untested.", "warnings": ["Nothing tests how far the two crystals would react in time, or whether this interface could be grown. Other faces, endings or oxygen contents can give very different values."], "caution": "Some of these results are doubtful; see the notes after them.", "substrate": {"formula": "Ba3SiO5", "space_group": "I4/mcm", "lattice_lengths_A": [7.252, 7.252, 11.241], "face": "(001)", "cells_in_the_ending": 1, "outer_planes_before_relaxing": "Ba₂O, O₄ at 1.8 Å, Ba₂Si₂ at 2.8 Å (the cut goes through a plane of Ba₄O₂, and leaves it partly filled, with Ba₂O)", "on_the_relaxed_bare_face": "each element's outermost atom lies at a depth of 0.0 Å for O, 0.1 Å for Ba and 2.6 Å for Si", "hse06_gap_eV": 4.94, "r2scan_rvv10_gap_without_spin_orbit_coupling_eV": 3.93, "spin_orbit_coupling_included": true, "bare_ionisation_energy_eV": 2.91, "bare_electron_affinity_eV": -2.03}, "film": {"formula": "HfO2", "space_group": "P4_2/nmc", "lattice_lengths_A": [3.564, 3.564, 5.152], "face": "(001)", "cells_in_the_ending": 1, "outer_planes_before_relaxing": "O, Hf at 1.0 Å, O at 2.1 Å, O at 2.6 Å", "on_the_relaxed_bare_face": "each element's outermost atom lies at a depth of 0.0 Å for O and 0.9 Å for Hf", "note": "The lattice lengths are the unstrained crystal's, and the bare levels the strained film's.", "hse06_gap_eV": 6.3, "r2scan_rvv10_gap_without_spin_orbit_coupling_eV": 5.16, "spin_orbit_coupling_included": true, "bare_ionisation_energy_eV": 9.03, "bare_electron_affinity_eV": 2.72}, "fit": "4 cells of HfO₂(001) on 1 of Ba₃SiO₅(001), with [010] along [100], in 52.6 Å² and 156 atoms; the film is strained by +1.7% and +1.7% in the plane and −0.6% along its normal", "values": {"valence_offset_eV": -2.45, "conduction_offset_eV": -1.08, "work_of_separation_J_per_m2": 1.37, "shortest_distance_across_A": 1.93, "interface_dipole_eV": 3.67, "alignment": "staggered (type II), with the lower conduction edge in HfO₂ and the higher valence edge in Ba₃SiO₅"}, "standard_errors": {}, "definitions": {"valence_offset_eV": "The film's valence edge less the substrate's.", "conduction_offset_eV": "The film's conduction edge less the substrate's.", "work_of_separation_J_per_m2": "The energy to part the interface into two relaxed slabs, with the film still strained.", "shortest_distance_across_A": "The shortest distance between an atom of the substrate and one of the film.", "interface_dipole_eV": "How far joining raises the film's levels against the substrate's, from where a common vacuum level puts them."}, "search": ["the learned potential PET-MAD, with D3's dispersion, relaxed 32 placings, and has a work of separation of 1.38 J/m² for this one", "Ba₃SiO₅ ends, before relaxing and in one cell of its face, in Ba₂O, O₄ at 1.8 Å, Ba₂Si₂ at 2.8 Å (the cut goes through a plane of Ba₄O₂, and leaves it partly filled, with Ba₂O)", "HfO₂ ends, before relaxing and in one cell of its face, in O, Hf at 1.0 Å, O at 2.1 Å, O at 2.6 Å"], "other_endings": [], "bonding": "shortest distance across 1.93 Å (Hf–O, the film's atom first); contacts within 1.17 times their covalent radii and 0.7 Å of both atoms' shortest: Hf–O 1.9 per nm² at 1.93 Å, O–Ba 5.7 per nm² at 2.58–2.94 Å", "structure": {"cell_A": [[7.252, 0.0, 0.0], [0.0, 7.252, 0.0], [0.0, 0.0, 56.0]], "symbols": "Ba Ba O O O O O Ba Ba Si Si O O O O Ba Ba Ba Ba O O O O O O Ba Ba Si Si O O O O Ba Ba Ba Ba O O O O O O Ba Ba Si Si O O O O Ba Ba Ba Ba O O O O O O Ba Ba Si Si O O O O Ba Ba O O Hf O O Hf O O Hf O O Hf O O Hf O O Hf O O Hf O O Hf O O Hf O O Hf O O Hf O O Hf O O Hf O O Hf O O Hf O O Hf O O Hf O O Hf O O Hf O O Hf O O Hf O O Hf O O Hf O O Hf O O Hf O O Hf O O Hf O O Hf O", "substrate_atoms": 72, "positions_from_the_learned_potential_A": [[6.09, 1.93, 7.11], [1.16, 5.32, 7.11], [7.24, 7.24, 7.05], [4.51, 1.06, 8.81], [6.27, 4.45, 8.71], [2.74, 6.19, 8.8], [0.99, 2.77, 8.72], [0.0, 0.0, 9.83], [3.63, 3.63, 9.78], [0.0, 3.62, 9.71], [3.63, 7.25, 9.69], [6.38, 2.66, 10.72], [4.6, 6.38, 10.71], [0.88, 4.6, 10.71], [2.65, 0.86, 10.72], [2.31, 5.93, 12.52], [4.94, 1.32, 12.52], [1.32, 2.31, 12.52], [5.93, 4.94, 12.52], [3.63, 3.63, 12.52], [0.0, 0.0, 12.52], [0.93, 4.55, 14.35], [2.7, 0.93, 14.35], [6.32, 2.7, 14.35], [4.55, 6.32, 14.35], [3.63, 3.63, 15.33], [0.0, 0.0, 15.33], [3.63, 0.0, 15.33], [0.0, 3.63, 15.33], [2.7, 6.32, 16.31], [0.93, 2.7, 16.31], [4.55, 0.93, 16.31], [6.32, 4.55, 16.31], [5.93, 2.31, 18.14], [1.32, 4.94, 18.14], [4.94, 5.93, 18.14], [2.31, 1.32, 18.14], [0.0, 0.0, 18.14], [3.63, 3.63, 18.14], [4.55, 0.93, 19.97], [6.32, 4.55, 19.97], [2.7, 6.32, 19.97], [0.93, 2.7, 19.97], [0.0, 0.0, 20.95], [3.63, 3.63, 20.95], [0.0, 3.63, 20.95], [3.63, 0.0, 20.95], [6.32, 2.7, 21.93], [4.55, 6.32, 21.93], [0.93, 4.55, 21.93], [2.7, 0.93, 21.93], [2.31, 5.93, 23.78], [4.94, 1.32, 23.77], [1.31, 2.33, 23.78], [5.93, 4.94, 23.81], [3.63, 3.62, 23.74], [7.24, 0.0, 23.83], [0.98, 4.53, 25.56], [2.79, 1.0, 25.52], [6.32, 2.75, 25.52], [4.39, 6.2, 25.6], [3.64, 3.58, 26.48], [0.02, 0.03, 26.52], [3.61, 0.03, 26.57], [0.02, 3.63, 26.58], [2.57, 6.56, 27.61], [0.96, 2.6, 27.42], [4.67, 0.85, 27.49], [6.31, 4.63, 27.44], [4.9, 5.76, 29.19], [2.26, 1.55, 29.31], [3.55, 3.7, 29.93], [6.04, 4.01, 48.95], [0.6, 4.0, 48.04], [0.6, 5.82, 47.14], [6.03, 4.01, 46.37], [6.0, 5.82, 45.42], [0.57, 5.83, 44.44], [6.0, 4.02, 43.82], [0.56, 4.01, 42.83], [0.56, 5.83, 41.81], [6.01, 4.01, 41.28], [6.0, 5.83, 40.26], [0.57, 5.83, 39.24], [6.0, 4.01, 38.72], [0.56, 4.01, 37.7], [0.27, 5.79, 36.65], [5.66, 3.91, 35.95], [5.68, 5.88, 35.21], [0.12, 5.41, 34.03], [5.53, 3.35, 33.0], [0.22, 3.44, 32.41], [0.05, 5.28, 31.35], [2.41, 4.01, 48.95], [4.22, 4.0, 48.04], [4.22, 5.82, 47.14], [2.4, 4.01, 46.37], [2.38, 5.82, 45.42], [4.19, 5.83, 44.44], [2.38, 4.02, 43.82], [4.19, 4.01, 42.83], [4.19, 5.83, 41.81], [2.38, 4.01, 41.28], [2.38, 5.83, 40.26], [4.19, 5.83, 39.24], [2.38, 4.01, 38.72], [4.19, 4.01, 37.7], [4.21, 5.84, 36.79], [2.16, 4.07, 36.02], [1.92, 5.8, 34.99], [3.86, 5.79, 34.31], [2.15, 3.71, 33.02], [3.81, 3.6, 31.87], [4.19, 5.68, 31.63], [6.04, 0.38, 48.95], [0.6, 0.38, 48.04], [0.6, 2.19, 47.14], [6.03, 0.38, 46.37], [6.0, 2.19, 45.42], [0.57, 2.2, 44.44], [6.0, 0.39, 43.82], [0.56, 0.39, 42.83], [0.56, 2.2, 41.81], [6.01, 0.39, 41.28], [6.0, 2.2, 40.26], [0.57, 2.2, 39.24], [6.0, 0.39, 38.72], [0.56, 0.39, 37.7], [0.57, 2.22, 36.76], [5.81, 0.49, 36.1], [5.57, 2.17, 34.92], [0.29, 2.26, 34.18], [5.79, 0.17, 33.49], [0.14, 6.98, 32.38], [0.32, 1.59, 31.44], [2.41, 0.38, 48.95], [4.22, 0.38, 48.04], [4.22, 2.19, 47.14], [2.4, 0.38, 46.37], [2.38, 2.19, 45.42], [4.19, 2.2, 44.44], [2.38, 0.39, 43.82], [4.19, 0.39, 42.83], [4.19, 2.2, 41.81], [2.38, 0.39, 41.28], [2.38, 2.2, 40.26], [4.19, 2.2, 39.24], [2.38, 0.39, 38.72], [4.19, 0.39, 37.7], [3.87, 2.19, 36.68], [2.02, 0.29, 36.01], [2.07, 2.21, 35.18], [3.75, 1.7, 34.16], [1.9, 7.1, 33.24], [3.87, 0.04, 32.73], [3.78, 1.52, 31.44]], "relaxed_positions_A": [[6.09, 1.93, 7.11], [1.16, 5.32, 7.11], [7.24, 7.24, 7.05], [4.51, 1.06, 8.81], [6.27, 4.45, 8.71], [2.74, 6.19, 8.8], [0.99, 2.77, 8.72], [0.0, 0.0, 9.83], [3.63, 3.63, 9.78], [0.0, 3.62, 9.71], [3.63, 7.25, 9.69], [6.38, 2.66, 10.72], [4.6, 6.38, 10.71], [0.88, 4.6, 10.71], [2.65, 0.86, 10.72], [2.31, 5.93, 12.52], [4.94, 1.32, 12.52], [1.32, 2.31, 12.52], [5.93, 4.94, 12.52], [3.63, 3.63, 12.52], [0.0, 0.0, 12.52], [0.93, 4.55, 14.35], [2.7, 0.93, 14.35], [6.32, 2.7, 14.35], [4.55, 6.32, 14.35], [3.63, 3.63, 15.33], [0.0, 0.0, 15.33], [3.63, 0.0, 15.33], [0.0, 3.63, 15.33], [2.7, 6.32, 16.31], [0.93, 2.7, 16.31], [4.55, 0.93, 16.31], [6.32, 4.55, 16.31], [5.93, 2.31, 18.14], [1.32, 4.94, 18.14], [4.94, 5.93, 18.14], [2.31, 1.32, 18.14], [0.0, 0.0, 18.14], [3.63, 3.63, 18.14], [4.55, 0.93, 19.97], [6.32, 4.55, 19.97], [2.7, 6.32, 19.97], [0.93, 2.7, 19.97], [0.0, 0.0, 20.95], [3.63, 3.63, 20.95], [0.0, 3.63, 20.95], [3.63, 0.0, 20.95], [6.32, 2.7, 21.93], [4.55, 6.32, 21.93], [0.93, 4.55, 21.93], [2.7, 0.93, 21.93], [2.31, 5.94, 23.77], [4.94, 1.31, 23.76], [1.3, 2.33, 23.77], [5.94, 4.93, 23.8], [3.63, 3.62, 23.79], [7.24, 0.0, 23.86], [0.96, 4.53, 25.56], [2.77, 0.99, 25.53], [6.31, 2.74, 25.54], [4.42, 6.22, 25.62], [3.63, 3.59, 26.45], [0.01, 0.02, 26.49], [3.6, 0.03, 26.58], [0.01, 3.63, 26.58], [2.58, 6.53, 27.62], [0.96, 2.61, 27.43], [4.62, 0.88, 27.54], [6.3, 4.62, 27.44], [4.87, 5.76, 29.15], [2.3, 1.55, 29.26], [3.5, 3.72, 29.97], [6.06, 4.01, 48.94], [0.62, 4.01, 48.02], [0.62, 5.82, 47.12], [6.05, 4.01, 46.35], [6.03, 5.82, 45.4], [0.59, 5.83, 44.43], [6.03, 4.02, 43.8], [0.59, 4.02, 42.81], [0.59, 5.83, 41.79], [6.03, 4.02, 41.27], [6.03, 5.83, 40.25], [0.59, 5.83, 39.23], [6.03, 4.02, 38.71], [0.59, 4.02, 37.69], [0.29, 5.8, 36.65], [5.68, 3.91, 35.94], [5.7, 5.88, 35.2], [0.13, 5.41, 34.03], [5.56, 3.33, 33.0], [0.24, 3.39, 32.4], [0.09, 5.23, 31.35], [2.43, 4.01, 48.94], [4.25, 4.01, 48.02], [4.25, 5.82, 47.12], [2.42, 4.01, 46.35], [2.4, 5.82, 45.4], [4.22, 5.83, 44.43], [2.4, 4.02, 43.8], [4.21, 4.02, 42.81], [4.21, 5.83, 41.79], [2.4, 4.02, 41.27], [2.4, 5.83, 40.25], [4.22, 5.83, 39.23], [2.4, 4.02, 38.71], [4.21, 4.02, 37.69], [4.23, 5.84, 36.79], [2.18, 4.08, 36.02], [1.94, 5.8, 34.97], [3.88, 5.8, 34.32], [2.17, 3.68, 33.06], [3.82, 3.6, 31.87], [4.26, 5.68, 31.65], [6.06, 0.39, 48.94], [0.62, 0.38, 48.02], [0.62, 2.2, 47.12], [6.05, 0.38, 46.35], [6.03, 2.2, 45.4], [0.59, 2.21, 44.43], [6.03, 0.4, 43.8], [0.59, 0.39, 42.81], [0.59, 2.21, 41.79], [6.03, 0.39, 41.27], [6.03, 2.2, 40.25], [0.59, 2.21, 39.23], [6.03, 0.39, 38.71], [0.59, 0.39, 37.69], [0.59, 2.22, 36.76], [5.83, 0.49, 36.1], [5.6, 2.17, 34.9], [0.31, 2.25, 34.18], [5.82, 0.17, 33.5], [0.15, 6.93, 32.36], [0.34, 1.56, 31.45], [2.43, 0.39, 48.94], [4.25, 0.38, 48.02], [4.25, 2.2, 47.12], [2.42, 0.38, 46.35], [2.4, 2.2, 45.4], [4.22, 2.21, 44.43], [2.4, 0.4, 43.8], [4.21, 0.39, 42.81], [4.21, 2.21, 41.79], [2.4, 0.39, 41.27], [2.4, 2.2, 40.25], [4.22, 2.21, 39.23], [2.4, 0.39, 38.71], [4.21, 0.39, 37.69], [3.88, 2.19, 36.69], [2.04, 0.29, 36.0], [2.1, 2.23, 35.17], [3.77, 1.68, 34.17], [1.91, 7.08, 33.22], [3.89, 0.03, 32.72], [3.82, 1.52, 31.44]], "largest_force_eV_per_A": 0.07}, "notes_on_the_results": {"warnings": ["Alone, the slab of Ba₃SiO₅ has states deep in its gap, as a face that isn't fully reconstructed does. Its bare levels, the dipole and the work may therefore be far from a real surface's, and so may the line-up where the crystals hardly bond."]}, "run_times": ["structure search with the learned potential PET-MAD and D3 (156 atoms): 348 s on 16 vCPUs (AMD EPYC).", "r²SCAN+rVV10 potentials and edges of a bulk crystal in our DFT code, 2 runs (6 to 18 atoms): 4 to 9 s each on 16 vCPUs (AMD EPYC).", "HSE06 band edges of a bulk crystal in our DFT code, 2 runs (6 to 18 atoms): 7 to 22 s each on 16 vCPUs (AMD EPYC, Intel Xeon).", "r²SCAN+rVV10 relaxation of a slab in our DFT code, 3 runs (72 to 156 atoms): 48 to 522 s each on 16 vCPUs (AMD EPYC, Intel Xeon).", "r²SCAN+rVV10 single point of a slab in our DFT code, 3 runs (72 to 156 atoms): 73 to 621 s each on 16 vCPUs (Intel Xeon)."]}